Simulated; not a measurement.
{"material": "Fm-3m MgS(100) on P-6m2 InSe(0001)", "family": "junctions of semiconductors and insulators", "design": {"substrate": "InSe P-6m2", "film": "MgS", "fit": 1}, "method": "One abrupt interface between two stoichiometric slabs in vacuum, at 0 K, with the film strained to the substrate. Indices are on the axes of each space group's standard setting. Each crystal was relaxed beforehand in r²SCAN+rVV10 in VASP. The learned potential PET-MAD ranked its faces and endings, and with D3 chose the arrangement, and but for magnetic metals and some other magnets set the film's thinning and inner displacements and each slab's far face, which DFT holds as they are. r²SCAN+rVV10 in our DFT code (PAW, 480 eV, dipole correction) relaxed up to 6 Å on each side of the interface, and the same atoms of each slab alone, for up to three pairs of endings. The values are those of the pair with the highest work of separation less the cost of its two cuts, which is the potential's less what the bare slabs gain in DFT. Band edges are those of the unstrained bulk crystals in HSE06, plus any spin–orbit shift from r²SCAN in VASP, lined up by the atoms' potentials in each slab's middle, and followed to the interface along any field there.", "check_against_measurements": {"summary": "The valence offsets were compared with published measurements on 103 pairs, whatever face was measured, and the conduction offsets on 40, many of them derived from measured gaps. They were 0.91 and 0.93 eV off (root mean square). Half of the valence offsets were within 0.38 eV, but 19 missed by over 1 eV, and the worst by 3.9 eV. Sorted afterwards, those with a face that is said to be made neutral by a partly filled plane, or with a warning of a field, did no better than predicting no change, and those with a gap of over 6 eV were about 1.2 eV off. The work and the dipole are unchecked. About a fifth of the library was added after this comparison: most of its magnets, ordered alloys and semimetals, every crystal of over 24 atoms, and those with Pr, Nd or a noble gas.", "properties": {"valence offset": {"bar": "missed, with a mean error in a change of 0.92 eV, against a bar of 0.35 and 1.76 for predicting no change", "least_change_taken_as_resolved": "0.95 eV"}, "conduction offset": {"bar": "missed, with a mean error in a change of 0.70 eV, against a bar of 0.35 and 1.42 for predicting no change", "least_change_taken_as_resolved": "0.95 eV"}}}, "known_limit": "Our DFT code often warns that a k-mesh, which is shifted off Γ, lacks the crystal's symmetry. For 107 bulk crystals with that warning, the HSE06 gaps were within 0.1 eV of VASP's. Its effect on the slabs is untested.", "warnings": ["Nothing tests how far the two crystals would react in time, or whether this interface could be grown. Other faces, endings or oxygen contents can give very different values."], "substrate": {"formula": "InSe", "space_group": "P-6m2", "lattice_lengths_A": [4.026, 4.026, 16.891], "face": "(0001)", "cells_in_the_ending": 1, "outer_planes_before_relaxing": "Se, In at 1.3 Å", "on_the_relaxed_bare_face": "each element's outermost atom lies at a depth of 0.0 Å for Se and 1.3 Å for In", "hse06_gap_eV": 1.1, "r2scan_rvv10_gap_without_spin_orbit_coupling_eV": 0.79, "spin_orbit_coupling_included": true, "bare_ionisation_energy_eV": 5.66, "bare_electron_affinity_eV": 4.56}, "film": {"formula": "MgS", "space_group": "Fm-3m", "lattice_lengths_A": [5.18, 5.18, 5.18], "face": "(100)", "cells_in_the_ending": 1, "outer_planes_before_relaxing": "MgS, MgS at 2.6 Å", "on_the_relaxed_bare_face": "each element's outermost atom lies at a depth of 0.0 Å for S and 0.2 Å for Mg", "note": "The lattice lengths are the unstrained crystal's, and the bare levels the strained film's.", "hse06_gap_eV": 3.83, "r2scan_rvv10_gap_without_spin_orbit_coupling_eV": 3.46, "spin_orbit_coupling_included": false, "bare_ionisation_energy_eV": 6.02, "bare_electron_affinity_eV": 2.18}, "fit": "8 cells of MgS(100) on 7 of InSe(0001), with [01-1] along [1-100], in 98.3 Å² and 224 atoms; the film is strained by −3.8% and −4.8% in the plane and +2.9% along its normal", "values": {"valence_offset_eV": -0.35, "conduction_offset_eV": 2.38, "work_of_separation_J_per_m2": 0.3, "shortest_distance_across_A": 3.26, "interface_dipole_eV": 0.01, "alignment": "straddling (type I), with the lower conduction edge in InSe and the higher valence edge in InSe"}, "standard_errors": {}, "definitions": {"valence_offset_eV": "The film's valence edge less the substrate's.", "conduction_offset_eV": "The film's conduction edge less the substrate's.", "work_of_separation_J_per_m2": "The energy to part the interface into two relaxed slabs, with the film still strained.", "shortest_distance_across_A": "The shortest distance between an atom of the substrate and one of the film.", "interface_dipole_eV": "How far joining raises the film's levels against the substrate's, from where a common vacuum level puts them."}, "search": ["the learned potential PET-MAD, with D3's dispersion, relaxed 32 placings, and has a work of separation of 0.36 J/m² for this one", "InSe ends, before relaxing and in one cell of its face, in Se, In at 1.3 Å", "MgS ends, before relaxing and in one cell of its face, in MgS, MgS at 2.6 Å"], "other_endings": [], "bonding": "shortest distance across 3.26 Å (Mg–Se, the film's atom first); contacts within 1.17 times their covalent radii and 0.7 Å of both atoms' shortest: none", "structure": {"cell_A": [[0.0, 6.973, 0.0], [-14.091, -3.487, 0.0], [0.0, 0.0, 64.0]], "symbols": "Se In In Se Se In In Se Se In In Se Se In In Se Se In In Se Se In In Se Se In In Se Se In In Se Se In In Se Se In In Se Se In In Se Se In In Se Se In In Se Se In In Se Se In In Se Se In In Se Se In In Se Se In In Se Se In In Se Se In In Se Se In In Se Se In In Se Se In In Se Se In In Se Se In In Se Se In In Se Se In In Se Se In In Se Mg S Mg S Mg S Mg S Mg S Mg S Mg S Mg S Mg S Mg S Mg S Mg S Mg S Mg S Mg S Mg S Mg S Mg S Mg S Mg S Mg S Mg S Mg S Mg S Mg S Mg S Mg S Mg S Mg S Mg S Mg S Mg S Mg S Mg S Mg S Mg S Mg S Mg S Mg S Mg S Mg S Mg S Mg S Mg S Mg S Mg S Mg S Mg S Mg S Mg S Mg S Mg S Mg S Mg S Mg S Mg S", "substrate_atoms": 112, "positions_from_the_learned_potential_A": [[-12.07, 0.01, 7.07], [-12.07, 2.33, 8.34], [-12.08, 2.32, 11.13], [-12.08, -0.0, 12.39], [-10.06, 1.16, 15.52], [-12.08, -0.0, 16.78], [-12.08, -0.0, 19.57], [-10.06, 1.16, 20.84], [-12.08, -0.0, 23.96], [-12.08, 2.32, 25.23], [-12.08, 2.32, 28.02], [-12.08, -0.0, 29.29], [-10.06, 1.16, 32.41], [-12.08, 0.01, 33.67], [-12.07, -0.02, 36.46], [-10.07, 1.14, 37.76], [-8.05, 0.01, 7.07], [-8.05, 2.33, 8.34], [-8.05, 2.32, 11.13], [-8.05, 0.0, 12.39], [-6.04, 1.16, 15.52], [-8.05, 0.0, 16.78], [-8.05, 0.0, 19.57], [-6.04, 1.16, 20.84], [-8.05, 0.0, 23.96], [-8.05, 2.32, 25.23], [-8.05, 2.32, 28.02], [-8.05, 0.0, 29.29], [-6.04, 1.16, 32.41], [-8.06, 0.01, 33.67], [-8.06, -0.02, 36.46], [-6.07, 1.14, 37.76], [-10.06, 3.49, 7.07], [-10.06, -1.16, 8.34], [-10.06, -1.16, 11.13], [-10.06, 3.49, 12.39], [-8.05, 4.65, 15.52], [-10.06, 3.49, 16.78], [-10.06, 3.49, 19.57], [-8.05, 4.65, 20.84], [-10.06, 3.49, 23.96], [-10.06, -1.16, 25.23], [-10.06, -1.16, 28.02], [-10.06, 3.49, 29.29], [-8.05, 4.65, 32.41], [-10.07, 3.48, 33.67], [-10.07, 3.44, 36.46], [-8.04, 4.62, 37.7], [-4.02, 0.01, 7.07], [-4.02, 2.33, 8.34], [-4.03, 2.32, 11.13], [-4.03, 0.0, 12.39], [-2.01, 1.16, 15.52], [-4.03, 0.0, 16.78], [-4.03, 0.0, 19.57], [-2.01, 1.16, 20.84], [-4.03, 0.0, 23.96], [-4.03, 2.32, 25.23], [-4.03, 2.32, 28.02], [-4.03, 0.0, 29.29], [-2.01, 1.16, 32.41], [-4.03, 0.0, 33.67], [-4.05, -0.03, 36.47], [-2.05, 1.14, 37.73], [-6.03, 3.49, 7.07], [-6.03, -1.16, 8.34], [-6.04, -1.16, 11.13], [-6.04, 3.49, 12.39], [-4.03, 4.65, 15.52], [-6.04, 3.49, 16.78], [-6.04, 3.49, 19.57], [-4.03, 4.65, 20.84], [-6.04, 3.49, 23.96], [-6.04, -1.16, 25.23], [-6.04, -1.16, 28.02], [-6.04, 3.49, 29.29], [-4.03, 4.65, 32.41], [-6.03, 3.49, 33.67], [-6.02, 3.45, 36.47], [-3.99, 4.63, 37.73], [-14.09, -3.48, 7.07], [-14.09, -1.16, 8.34], [0.0, 2.32, 11.13], [0.0, 0.0, 12.39], [-12.08, -2.32, 15.52], [0.0, 0.0, 16.78], [0.0, 0.0, 19.57], [-12.08, -2.32, 20.84], [0.0, 0.0, 23.96], [0.0, 2.32, 25.23], [0.0, 2.32, 28.02], [0.0, 0.0, 29.29], [-12.08, -2.32, 32.41], [-0.0, 6.97, 33.67], [-0.02, 6.93, 36.47], [-12.09, -2.35, 37.7], [-2.01, 3.49, 7.07], [-2.01, 5.82, 8.34], [-2.01, 5.81, 11.13], [-2.01, 3.49, 12.39], [0.0, 4.65, 15.52], [-2.01, 3.49, 16.78], [-2.01, 3.49, 19.57], [0.0, 4.65, 20.84], [-2.01, 3.49, 23.96], [-2.01, 5.81, 25.23], [-2.01, 5.81, 28.02], [-2.01, 3.49, 29.29], [0.0, 4.65, 32.41], [-2.01, 3.49, 33.67], [-1.99, 3.46, 36.47], [-14.07, 1.13, 37.76], [-13.65, 1.14, 56.72], [-11.89, -0.6, 56.93], [-11.89, -0.6, 54.27], [-10.13, 1.14, 54.16], [-10.13, -2.34, 51.53], [-11.89, -0.6, 51.53], [-11.89, -0.6, 48.87], [-13.65, -2.34, 48.87], [-10.13, -2.34, 46.2], [-11.89, -0.6, 46.2], [-11.89, -0.59, 43.48], [-10.13, -2.34, 43.58], [-10.13, -2.34, 41.05], [-11.89, -0.6, 40.85], [-13.65, -2.34, 56.72], [-11.89, 2.88, 56.93], [-11.89, 2.89, 54.27], [-10.13, -2.34, 54.16], [-10.13, 1.15, 51.53], [-11.89, 2.89, 51.53], [-11.89, 2.89, 48.87], [-13.65, 1.15, 48.87], [-10.13, 1.15, 46.2], [-11.89, 2.89, 46.2], [-11.89, 2.88, 43.48], [-10.13, 1.14, 43.57], [-10.13, 1.14, 40.94], [-11.89, 2.89, 40.85], [-3.08, 4.63, 56.72], [-1.32, 2.88, 56.93], [-1.32, 2.89, 54.27], [-13.65, 1.14, 54.16], [-13.65, -2.34, 51.53], [-1.32, 2.89, 51.53], [-1.32, 2.89, 48.87], [-3.08, 1.15, 48.87], [-13.65, -2.34, 46.2], [-1.32, 2.89, 46.2], [-1.32, 2.89, 43.49], [-13.65, -2.34, 43.58], [-13.65, -2.34, 41.04], [-1.33, 2.89, 40.85], [-3.08, 1.14, 56.72], [-1.32, 6.37, 56.93], [-1.32, 6.37, 54.27], [-13.65, -2.34, 54.16], [-13.65, 1.15, 51.53], [-1.32, 6.38, 51.53], [-1.32, 6.38, 48.87], [-3.08, 4.63, 48.87], [-13.65, 1.15, 46.2], [-1.32, 6.38, 46.2], [-1.32, 6.37, 43.48], [-13.65, 1.14, 43.57], [-13.66, 1.14, 40.95], [-1.32, 6.37, 40.85], [-6.61, 4.63, 56.72], [-4.84, 2.88, 56.93], [-4.85, 2.89, 54.27], [-3.08, 4.63, 54.16], [-3.08, 1.15, 51.53], [-4.85, 2.89, 51.53], [-4.85, 2.89, 48.87], [-6.61, 1.15, 48.87], [-3.08, 1.15, 46.2], [-4.85, 2.89, 46.2], [-4.85, 2.88, 43.48], [-3.08, 1.14, 43.57], [-3.08, 1.14, 41.01], [-4.85, 2.89, 40.85], [-6.61, 1.14, 56.72], [-4.84, -0.6, 56.93], [-4.85, -0.6, 54.27], [-3.08, 1.14, 54.16], [-3.08, 4.63, 51.53], [-4.85, -0.6, 51.53], [-4.85, -0.6, 48.87], [-6.61, 4.63, 48.87], [-3.08, 4.63, 46.2], [-4.85, -0.6, 46.2], [-4.85, -0.6, 43.48], [-3.09, 4.63, 43.57], [-3.1, 4.63, 41.0], [-4.85, -0.6, 40.85], [-10.13, -2.34, 56.72], [-8.37, 2.88, 56.93], [-8.37, 2.89, 54.27], [-6.61, 4.63, 54.16], [-6.61, 1.15, 51.53], [-8.37, 2.89, 51.53], [-8.37, 2.89, 48.87], [-10.13, 1.15, 48.87], [-6.61, 1.15, 46.2], [-8.37, 2.89, 46.2], [-8.37, 2.88, 43.48], [-6.6, 1.14, 43.57], [-6.6, 1.14, 40.96], [-8.37, 2.88, 40.85], [-10.13, 1.14, 56.72], [-8.37, -0.6, 56.93], [-8.37, -0.6, 54.27], [-6.61, 1.14, 54.16], [-6.61, 4.63, 51.53], [-8.37, -0.6, 51.53], [-8.37, -0.6, 48.87], [-10.13, -2.34, 48.87], [-6.61, 4.63, 46.2], [-8.37, -0.6, 46.2], [-8.37, -0.59, 43.48], [-6.61, 4.63, 43.58], [-6.62, 4.63, 41.03], [-8.37, -0.6, 40.85]], "relaxed_positions_A": [[-12.07, 0.01, 7.07], [-12.07, 2.33, 8.34], [-12.08, 2.32, 11.13], [-12.08, 0.0, 12.39], [-10.06, 1.16, 15.52], [-12.08, 0.0, 16.78], [-12.08, 0.0, 19.57], [-10.06, 1.16, 20.84], [-12.08, 0.0, 23.96], [-12.08, 2.32, 25.23], [-12.08, 2.32, 28.02], [-12.08, 0.0, 29.29], [-10.06, 1.16, 32.41], [-12.08, 0.0, 33.67], [-12.08, -0.01, 36.45], [-10.07, 1.14, 37.73], [-8.05, 0.01, 7.07], [-8.05, 2.33, 8.34], [-8.05, 2.32, 11.13], [-8.05, 0.0, 12.39], [-6.04, 1.16, 15.52], [-8.05, 0.0, 16.78], [-8.05, 0.0, 19.57], [-6.04, 1.16, 20.84], [-8.05, 0.0, 23.96], [-8.05, 2.32, 25.23], [-8.05, 2.32, 28.02], [-8.05, 0.0, 29.29], [-6.04, 1.16, 32.41], [-8.05, 0.0, 33.67], [-8.06, -0.02, 36.45], [-6.06, 1.14, 37.72], [-10.06, 3.49, 7.07], [-10.06, -1.16, 8.34], [-10.06, -1.16, 11.13], [-10.06, 3.49, 12.39], [-8.05, 4.65, 15.52], [-10.06, 3.49, 16.78], [-10.06, 3.49, 19.57], [-8.05, 4.65, 20.84], [-10.06, 3.49, 23.96], [-10.06, -1.16, 25.23], [-10.06, -1.16, 28.02], [-10.06, 3.49, 29.29], [-8.05, 4.65, 32.41], [-10.06, 3.48, 33.67], [-10.06, 3.45, 36.45], [-8.04, 4.63, 37.68], [-4.02, 0.01, 7.07], [-4.02, 2.33, 8.34], [-4.03, 2.32, 11.13], [-4.03, 0.0, 12.39], [-2.01, 1.16, 15.52], [-4.03, 0.0, 16.78], [-4.03, 0.0, 19.57], [-2.01, 1.16, 20.84], [-4.03, 0.0, 23.96], [-4.03, 2.32, 25.23], [-4.03, 2.32, 28.02], [-4.03, 0.0, 29.29], [-2.01, 1.16, 32.41], [-4.03, 0.0, 33.67], [-4.04, -0.02, 36.45], [-2.04, 1.14, 37.7], [-6.03, 3.49, 7.07], [-6.03, -1.16, 8.34], [-6.04, -1.16, 11.13], [-6.04, 3.49, 12.39], [-4.03, 4.65, 15.52], [-6.04, 3.49, 16.78], [-6.04, 3.49, 19.57], [-4.03, 4.65, 20.84], [-6.04, 3.49, 23.96], [-6.04, -1.16, 25.23], [-6.04, -1.16, 28.02], [-6.04, 3.49, 29.29], [-4.03, 4.65, 32.41], [-6.03, 3.48, 33.67], [-6.03, 3.45, 36.45], [-4.0, 4.63, 37.7], [-14.09, -3.48, 7.07], [-14.09, -1.16, 8.34], [0.0, 2.32, 11.13], [0.0, 0.0, 12.39], [-12.08, -2.32, 15.52], [0.0, 0.0, 16.78], [0.0, 0.0, 19.57], [-12.08, -2.32, 20.84], [0.0, 0.0, 23.96], [0.0, 2.32, 25.23], [0.0, 2.32, 28.02], [0.0, 0.0, 29.29], [-12.08, -2.32, 32.41], [-0.0, 6.97, 33.67], [-0.01, 6.94, 36.45], [-12.09, -2.34, 37.68], [-2.01, 3.49, 7.07], [-2.01, 5.82, 8.34], [-2.01, 5.81, 11.13], [-2.01, 3.49, 12.39], [0.0, 4.65, 15.52], [-2.01, 3.49, 16.78], [-2.01, 3.49, 19.57], [0.0, 4.65, 20.84], [-2.01, 3.49, 23.96], [-2.01, 5.81, 25.23], [-2.01, 5.81, 28.02], [-2.01, 3.49, 29.29], [0.0, 4.65, 32.41], [-2.01, 3.49, 33.67], [-2.0, 3.46, 36.45], [-14.08, 1.14, 37.73], [-13.65, 1.14, 56.75], [-11.89, -0.6, 56.97], [-11.89, -0.6, 54.3], [-10.13, 1.14, 54.2], [-10.13, -2.34, 51.57], [-11.89, -0.6, 51.57], [-11.89, -0.6, 48.9], [-13.65, -2.34, 48.9], [-10.13, -2.34, 46.24], [-11.89, -0.6, 46.24], [-11.89, -0.59, 43.53], [-10.13, -2.34, 43.59], [-10.13, -2.34, 41.06], [-11.89, -0.6, 40.84], [-13.65, -2.34, 56.75], [-11.89, 2.88, 56.97], [-11.89, 2.89, 54.3], [-10.13, -2.34, 54.2], [-10.13, 1.14, 51.57], [-11.89, 2.89, 51.57], [-11.89, 2.89, 48.9], [-13.65, 1.14, 48.9], [-10.13, 1.14, 46.24], [-11.89, 2.89, 46.24], [-11.89, 2.88, 43.53], [-10.13, 1.14, 43.58], [-10.13, 1.14, 40.99], [-11.89, 2.89, 40.84], [-3.09, 4.63, 56.75], [-1.32, 2.88, 56.97], [-1.33, 2.89, 54.3], [-13.66, 1.14, 54.2], [-13.65, -2.34, 51.57], [-1.32, 2.89, 51.57], [-1.32, 2.89, 48.9], [-3.09, 1.14, 48.9], [-13.65, -2.34, 46.24], [-1.32, 2.89, 46.24], [-1.32, 2.89, 43.53], [-13.65, -2.34, 43.59], [-13.65, -2.34, 41.06], [-1.32, 2.89, 40.84], [-3.09, 1.14, 56.75], [-1.32, 6.37, 56.97], [-1.33, 6.37, 54.3], [-13.66, -2.34, 54.2], [-13.65, 1.14, 51.57], [-1.32, 6.37, 51.57], [-1.32, 6.37, 48.9], [-3.09, 4.63, 48.9], [-13.65, 1.14, 46.24], [-1.32, 6.37, 46.24], [-1.32, 6.37, 43.53], [-13.66, 1.14, 43.58], [-13.66, 1.14, 41.0], [-1.32, 6.37, 40.84], [-6.61, 4.63, 56.75], [-4.85, 2.88, 56.97], [-4.85, 2.89, 54.3], [-3.09, 4.63, 54.2], [-3.09, 1.14, 51.57], [-4.85, 2.89, 51.57], [-4.85, 2.89, 48.9], [-6.61, 1.14, 48.9], [-3.09, 1.14, 46.24], [-4.85, 2.89, 46.24], [-4.85, 2.89, 43.53], [-3.08, 1.14, 43.58], [-3.08, 1.14, 41.03], [-4.85, 2.89, 40.84], [-6.61, 1.14, 56.75], [-4.85, -0.6, 56.97], [-4.85, -0.6, 54.3], [-3.09, 1.14, 54.2], [-3.09, 4.63, 51.57], [-4.85, -0.6, 51.57], [-4.85, -0.6, 48.9], [-6.61, 4.63, 48.9], [-3.09, 4.63, 46.24], [-4.85, -0.6, 46.24], [-4.85, -0.6, 43.53], [-3.09, 4.63, 43.58], [-3.09, 4.63, 41.03], [-4.85, -0.6, 40.84], [-10.13, -2.34, 56.75], [-8.37, 2.88, 56.97], [-8.37, 2.89, 54.3], [-6.61, 4.63, 54.2], [-6.61, 1.14, 51.57], [-8.37, 2.89, 51.57], [-8.37, 2.89, 48.9], [-10.13, 1.14, 48.9], [-6.61, 1.14, 46.24], [-8.37, 2.89, 46.24], [-8.37, 2.88, 43.53], [-6.61, 1.14, 43.58], [-6.61, 1.14, 41.01], [-8.37, 2.89, 40.84], [-10.13, 1.14, 56.75], [-8.37, -0.6, 56.97], [-8.37, -0.6, 54.3], [-6.61, 1.14, 54.2], [-6.61, 4.63, 51.57], [-8.37, -0.6, 51.57], [-8.37, -0.6, 48.9], [-10.13, -2.34, 48.9], [-6.61, 4.63, 46.24], [-8.37, -0.6, 46.24], [-8.37, -0.59, 43.53], [-6.61, 4.63, 43.59], [-6.61, 4.63, 41.05], [-8.37, -0.6, 40.84]], "largest_force_eV_per_A": 0.072}, "run_times": ["structure search with the learned potential PET-MAD and D3 (224 atoms): 280 s on 16 vCPUs (AMD EPYC).", "r²SCAN+rVV10 potentials and edges of a bulk crystal in our DFT code, 2 runs (2 to 8 atoms): 3 to 7 s each on 16 vCPUs (AMD EPYC).", "HSE06 band edges of a bulk crystal in our DFT code, 2 runs (2 to 8 atoms): 4 to 10 s each on 16 vCPUs (AMD EPYC).", "r²SCAN+rVV10 relaxation of a slab in our DFT code, 3 runs (112 to 224 atoms): 254 to 1,025 s each on 16 vCPUs (Intel Xeon).", "r²SCAN+rVV10 single point of a slab in our DFT code, 3 runs (112 to 224 atoms): 72 to 800 s each on 16 vCPUs (Intel Xeon)."]}